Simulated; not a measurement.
{"subject": "Diffusion of Ni along the Σ11 (113)[1-10] symmetric tilt boundary of Rh (fcc)", "series": ["Solutes and the host's own atoms diffusing along the Σ11 (113)[1-10] symmetric tilt boundary of Rh (fcc), in which the moving element changes", "Diffusion of Ni along grain boundaries of Rh (fcc), in which the boundary changes", "Diffusion of Ni along the Σ11 (113)[1-10] symmetric tilt boundary of metals, in which the host changes"], "method": "Plane-wave PAW r²SCAN, at a cutoff of 480 eV, with no spin–orbit coupling, zero-point energy, tunnelling or entropy. The periodic cell has 168 sites and one defect, 8.9 Å from its images. Its size is fixed, as are the atoms at its second boundary, 13.9 Å away. The perfect crystal's cell has 108 sites, and meshes that are about as dense. A learned potential proposed the defect's forms and the hops between them, some of several atoms at once, within about 4.5 Å of the boundary. An optimiser of ours then relaxed on r²SCAN's forces the forms that might be lowest, and the forms and saddles of the lowest routes, aiming at 0.03 eV/Å, on 5 k-points and with a Gaussian smearing of 0.25 eV. Hops in which atoms pass from site to site in a ring round the cell were left out. Each relaxed hop was traced from end to end, in steps that move no atom by more than about 1 Å, so a short one may have no points but its ends and its top. No frequencies were calculated. Each energy is a single point on 24 k-points, with a search for lower electronic states, extrapolated from a smearing of 0.15 eV. There the program solves a few k-points and interpolates to the rest, and the search's trials take a coarser mesh. The other methods are such single points on r²SCAN's deciding structures, on 24 k-points, scaled to their own volume of Rh: PBEsol (360 eV, lengths × 0.9943) and RPBE (360 eV, lengths × 1.0142). Lengths, charges and moments are r²SCAN's. A route is a chain of hops that carries Ni on without end, at least partly along the named direction, and its migration barrier is its highest point over that defect's lowest form. A guest and its vacancy or extra atom travel together, within about half the cell's width, so routes on which they part are left out. Each activation energy counts from the lowest state in its own cell, so where the boundary binds the mover it can have a higher one than the crystal and still carry more. An activation energy adds the cost of forming that defect from the lowest state of Ni in the same cell, with the host's atoms taken from or given to the perfect crystal.", "known_errors": "In random cases without a gap, a second search, twice as hard and on another potential, changed the easiest direction's value by 0.03 eV on average (2% of the mean value), and by over 0.1 eV in 4 of 32, and the other direction's by 0.02 eV on average (1% of the mean value), and by over 0.1 eV in 3 of 32. In tests, mostly of metals' grain boundaries, a new search in a cell of about twice the area changed the easiest direction's value by 0.15 eV on average (8% of the mean value), and by over 0.1 eV in 7 of 12, and the other direction's by 0.13 eV on average (6% of the mean value), and by over 0.1 eV in 3 of 11. One ordered boundary or interface at 0 K isn't a real one, which is more disordered and has many routes.", "lab_check": "This sort missed its lab check, of activation energies in metals. Differences between guests in one metal were off by 0.41 eV, or 148% of their measured size. Differences between metals' self-diffusion were off by 0.50 eV, or 54% of their measured size. Most guests' measurements are of the triple product, which includes segregation, and were compared with the route's top over the guest in the perfect crystal. The median of three of our higher-energy boundaries stood for a polycrystal. Each was taken in its easiest direction, though a real polycrystal needs the harder ones too.", "clean_boundary": {"method": "r²SCAN", "crystal": "fcc", "sigma": 11, "disorientation_deg": 50.48, "energy_J_m2": 0.515, "excess_volume_A": 0.12, "work_of_separation_J_m2": 4.86, "roomiest_hole_radius_A": 2.05, "roomiest_hole_radius_in_the_bulk_A": 1.9, "repeat_in_coincidence_cells": 1, "found_by": "A search of 3,020 trials on interatomic potentials, ranked by the learned PET-MAD, varied the grains' slide, the boundary's number of atoms and its repeat, at the crystal's composition. r²SCAN relaxed the lowest candidates, and this is the lowest of those that ended soundly, or the simplest that ties with it."}, "in_the_perfect_crystal": [{"defect": "Ni on a site", "searched": {"PET-MAD": {"starts": 5, "forms": 1}, "r²SCAN": {"forms": 1}}, "forms": [{"form": "A", "Ni": {"neighbours_A": {"Rh": [2.67, 2.67, 2.67, 2.67, 2.67, 2.67, 2.67, 2.67, 2.67, 2.67, 2.67, 2.67]}, "next_atom_beyond_those_A": 3.79, "Voronoi_volume_A3": 13.4, "from_the_nearest_Rh_site_A": 0.0, "Bader_charge_e": 0.26, "moment_muB": 0.87}, "over_the_lowest_form_eV": {"r²SCAN": 0.0}}], "lowest_form_over_the_lowest_state_of_Ni_here_eV": {"r²SCAN": 0.0, "PBEsol": 0.0, "RPBE": 0.0}}, {"defect": "Ni in place of Rh, with one Rh vacancy", "searched": {"PET-MAD": {"starts": 20, "forms": 4, "paths": 9}, "r²SCAN": {"forms": 4, "paths": 2}}, "forms": [{"form": "A", "Ni": {"neighbours_A": {"Rh": [2.66, 2.66, 2.66, 2.67, 2.67, 2.67, 2.67, 2.67, 2.67, 2.67, 2.69, 2.69]}, "next_atom_beyond_those_A": 3.79, "Voronoi_volume_A3": 13.5, "from_the_nearest_Rh_site_A": 0.0, "Bader_charge_e": 0.25, "moment_muB": 0.81}, "emptiest_Rh_site_before_it_was_emptied": {"neighbours_A": {"Rh": [2.69, 2.69, 2.69, 2.69, 2.69, 2.69, 2.69, 2.69, 2.69, 2.69, 2.69, 2.69]}, "next_atom_beyond_those_A": 3.8, "Voronoi_volume_A3": 13.7}, "nearest_atom_to_that_site_now_A": 2.64, "Ni_to_that_A": 4.65, "over_the_lowest_form_eV": {"r²SCAN": 0.0}}, {"form": "B", "Ni": {"neighbours_A": {"Rh": [2.66, 2.66, 2.66, 2.66, 2.67, 2.67, 2.67, 2.67, 2.67, 2.67, 2.69, 2.69]}, "next_atom_beyond_those_A": 3.79, "Voronoi_volume_A3": 13.5, "from_the_nearest_Rh_site_A": 0.01, "Bader_charge_e": 0.28, "moment_muB": 0.91}, "emptiest_Rh_site_before_it_was_emptied": {"neighbours_A": {"Rh": [2.69, 2.69, 2.69, 2.69, 2.69, 2.69, 2.69, 2.69, 2.69, 2.69, 2.69, 2.69]}, "next_atom_beyond_those_A": 3.8, "Voronoi_volume_A3": 13.7}, "nearest_atom_to_that_site_now_A": 2.64, "Ni_to_that_A": 5.36, "over_the_lowest_form_eV": {"r²SCAN": 0.01}}, {"form": "C", "Ni": {"neighbours_A": {"Rh": [2.63, 2.63, 2.63, 2.63, 2.65, 2.65, 2.68, 2.68, 2.68, 2.68, 2.71]}, "next_atom_beyond_those_A": 3.74, "Voronoi_volume_A3": 14.3, "from_the_nearest_Rh_site_A": 0.03, "Bader_charge_e": 0.25, "moment_muB": 0.79}, "emptiest_Rh_site_before_it_was_emptied": {"neighbours_A": {"Rh": [2.69, 2.69, 2.69, 2.69, 2.69, 2.69, 2.69, 2.69, 2.69, 2.69, 2.69, 2.69]}, "next_atom_beyond_those_A": 3.8, "Voronoi_volume_A3": 13.7}, "nearest_atom_to_that_site_now_A": 2.63, "Ni_to_that_A": 2.65, "over_the_lowest_form_eV": {"r²SCAN": 0.05}}], "lowest_form_over_the_lowest_state_of_Ni_here_eV": {"r²SCAN": 1.8, "PBEsol": 2.03, "RPBE": 1.68}, "main_hops": [{"hop": 1, "between_forms": ["C", "C"], "atoms_that_move_A": [["Ni", 2.62]], "Ni_at_the_top": {"neighbours_A": {"Rh": [2.41, 2.41, 2.41, 2.41, 2.91, 2.91, 2.91, 2.91]}, "next_atom_beyond_those_A": 3.53, "Voronoi_volume_A3": 16.7, "Bader_charge_e": 0.37, "moment_muB": 1.08}, "top_over_its_two_ends_eV": {"r²SCAN": [1.12, 1.12]}, "top_over_the_lowest_form_eV": {"r²SCAN": 1.16}}, {"hop": 2, "between_forms": ["C", "C"], "atoms_that_move_A": [["Rh", 2.58]], "Rh_at_the_top": {"neighbours_A": {"Ni": [2.38], "Rh": [2.44, 2.47, 2.54, 2.78, 2.78, 3.04, 3.04]}, "next_atom_beyond_those_A": 3.4, "Voronoi_volume_A3": 17.1, "Bader_charge_e": 0.05, "moment_muB": 0.38}, "top_over_its_two_ends_eV": {"r²SCAN": [1.59, 1.59]}, "top_over_the_lowest_form_eV": {"r²SCAN": 1.63}}], "lowest_route_in_any_direction": {"hops_in_a_repeat": 4, "repeat_A": 2.69, "highest_hop": 2, "migration_barrier_eV": {"r²SCAN": 1.63, "PBEsol": 1.74, "RPBE": 1.52}}}, {"defect": "Ni as an interstitial, or on a site beside an interstitial Rh atom", "not_calculated": "The learned potential put this defect's forms, and any routes that it found, over 1 eV above another's."}], "at_the_boundary": [{"defect": "Ni on a site", "searched": {"PET-MAD": {"starts": 20, "forms": 4}, "r²SCAN": {"forms": 4}}, "forms": [{"form": "A", "Ni": {"height_A": 1.28, "neighbours_A": {"Rh": [2.49, 2.62, 2.62, 2.63, 2.63, 2.63, 2.67, 2.67, 2.71, 2.72, 2.75]}, "next_atom_beyond_those_A": 3.7, "Voronoi_volume_A3": 13.7, "from_the_nearest_Rh_site_A": 0.02, "Bader_charge_e": 0.25, "moment_muB": 0.83}, "over_the_lowest_form_eV": {"r²SCAN": 0.0}}, {"form": "B", "Ni": {"height_A": 3.52, "neighbours_A": {"Rh": [2.62, 2.62, 2.65, 2.65, 2.66, 2.66, 2.67, 2.67, 2.67, 2.69, 2.69, 2.69]}, "next_atom_beyond_those_A": 3.78, "Voronoi_volume_A3": 13.3, "from_the_nearest_Rh_site_A": 0.01, "Bader_charge_e": 0.26, "moment_muB": 0.82}, "over_the_lowest_form_eV": {"r²SCAN": 0.04}}, {"form": "C", "Ni": {"height_A": 2.34, "neighbours_A": {"Rh": [2.62, 2.62, 2.64, 2.67, 2.67, 2.67, 2.67, 2.69, 2.69, 2.69, 2.71, 2.71]}, "next_atom_beyond_those_A": 3.78, "Voronoi_volume_A3": 13.5, "from_the_nearest_Rh_site_A": 0.02, "Bader_charge_e": 0.25, "moment_muB": 0.81}, "over_the_lowest_form_eV": {"r²SCAN": 0.1}}], "lowest_form_over_the_lowest_state_of_Ni_here_eV": {"r²SCAN": 0.0, "PBEsol": 0.0, "RPBE": 0.0}}, {"defect": "Ni in place of Rh, with one Rh vacancy", "searched": {"PET-MAD": {"starts": 103, "forms": 71, "paths": 178}, "r²SCAN": {"forms": 16, "paths": 9, "further_tops_looked_at": 1}}, "forms": [{"form": "A", "Ni": {"height_A": 1.27, "neighbours_A": {"Rh": [2.48, 2.61, 2.61, 2.62, 2.63, 2.63, 2.66, 2.68, 2.7, 2.72, 2.77]}, "next_atom_beyond_those_A": 3.7, "Voronoi_volume_A3": 13.7, "from_the_nearest_Rh_site_A": 0.02, "Bader_charge_e": 0.26, "moment_muB": 0.81}, "emptiest_Rh_site_before_it_was_emptied": {"height_A": 1.27, "neighbours_A": {"Rh": [2.53, 2.65, 2.65, 2.65, 2.65, 2.66, 2.69, 2.69, 2.74, 2.74, 2.74]}, "next_atom_beyond_those_A": 3.69, "Voronoi_volume_A3": 14.1}, "nearest_atom_to_that_site_now_A": 2.38, "Ni_to_that_A": 5.29, "over_the_lowest_form_eV": {"r²SCAN": 0.0}}, {"form": "B", "Ni": {"height_A": 1.26, "neighbours_A": {"Rh": [2.48, 2.6, 2.62, 2.63, 2.63, 2.64, 2.66, 2.67, 2.71, 2.71, 2.74]}, "next_atom_beyond_those_A": 3.68, "Voronoi_volume_A3": 13.6, "from_the_nearest_Rh_site_A": 0.02, "Bader_charge_e": 0.24, "moment_muB": 0.83}, "emptiest_Rh_site_before_it_was_emptied": {"height_A": 1.27, "neighbours_A": {"Rh": [2.53, 2.65, 2.65, 2.65, 2.65, 2.66, 2.69, 2.69, 2.74, 2.74, 2.74]}, "next_atom_beyond_those_A": 3.69, "Voronoi_volume_A3": 14.1}, "nearest_atom_to_that_site_now_A": 2.39, "Ni_to_that_A": 3.69, "over_the_lowest_form_eV": {"r²SCAN": 0.01}}, {"form": "C", "Ni": {"height_A": 1.28, "neighbours_A": {"Rh": [2.48, 2.58, 2.6, 2.6, 2.61, 2.64, 2.68, 2.7, 2.73, 2.73]}, "next_atom_beyond_those_A": 3.59, "Voronoi_volume_A3": 14.8, "from_the_nearest_Rh_site_A": 0.03, "Bader_charge_e": 0.26, "moment_muB": 0.86}, "emptiest_Rh_site_before_it_was_emptied": {"height_A": 1.27, "neighbours_A": {"Rh": [2.53, 2.65, 2.65, 2.65, 2.65, 2.66, 2.69, 2.69, 2.74, 2.74, 2.74]}, "next_atom_beyond_those_A": 3.69, "Voronoi_volume_A3": 14.1}, "nearest_atom_to_that_site_now_A": 2.39, "Ni_to_that_A": 2.67, "over_the_lowest_form_eV": {"r²SCAN": 0.02}}, {"form": "D", "Ni": {"height_A": 3.51, "neighbours_A": {"Rh": [2.61, 2.62, 2.64, 2.65, 2.66, 2.66, 2.67, 2.68, 2.69, 2.69, 2.69, 2.7]}, "next_atom_beyond_those_A": 3.77, "Voronoi_volume_A3": 13.3, "from_the_nearest_Rh_site_A": 0.01, "Bader_charge_e": 0.25, "moment_muB": 0.79}, "emptiest_Rh_site_before_it_was_emptied": {"height_A": 1.27, "neighbours_A": {"Rh": [2.53, 2.65, 2.65, 2.65, 2.65, 2.66, 2.69, 2.69, 2.74, 2.74, 2.74]}, "next_atom_beyond_those_A": 3.69, "Voronoi_volume_A3": 14.1}, "nearest_atom_to_that_site_now_A": 2.39, "Ni_to_that_A": 4.63, "over_the_lowest_form_eV": {"r²SCAN": 0.03}}, {"form": "E", "Ni": {"height_A": 3.5, "neighbours_A": {"Rh": [2.61, 2.61, 2.66, 2.66, 2.66, 2.66, 2.66, 2.66, 2.66, 2.7, 2.7, 2.72]}, "next_atom_beyond_those_A": 3.78, "Voronoi_volume_A3": 13.4, "from_the_nearest_Rh_site_A": 0.01, "Bader_charge_e": 0.27, "moment_muB": 0.85}, "emptiest_Rh_site_before_it_was_emptied": {"height_A": 1.27, "neighbours_A": {"Rh": [2.53, 2.65, 2.65, 2.65, 2.65, 2.66, 2.69, 2.69, 2.74, 2.74, 2.74]}, "next_atom_beyond_those_A": 3.69, "Voronoi_volume_A3": 14.1}, "nearest_atom_to_that_site_now_A": 2.39, "Ni_to_that_A": 4.63, "over_the_lowest_form_eV": {"r²SCAN": 0.06}}, {"form": "F", "Ni": {"height_A": 1.14, "neighbours_A": {"Rh": [2.65, 2.65, 2.65, 2.65, 2.66, 2.66, 2.67, 2.67, 2.72, 2.73]}, "next_atom_beyond_those_A": 3.58, "Voronoi_volume_A3": 16.0, "from_the_nearest_Rh_site_A": 0.13, "Bader_charge_e": 0.31, "moment_muB": 0.95}, "emptiest_Rh_site_before_it_was_emptied": {"height_A": 1.27, "neighbours_A": {"Rh": [2.53, 2.65, 2.65, 2.65, 2.65, 2.66, 2.69, 2.69, 2.74, 2.74, 2.74]}, "next_atom_beyond_those_A": 3.69, "Voronoi_volume_A3": 14.1}, "nearest_atom_to_that_site_now_A": 2.4, "Ni_to_that_A": 2.4, "over_the_lowest_form_eV": {"r²SCAN": 0.08}}, {"form": "G", "Ni": {"height_A": 0.01, "neighbours_A": {"Rh": [2.66, 2.66, 2.67, 2.67, 2.67, 2.68, 2.69, 2.7, 2.71, 2.73, 2.73]}, "next_atom_beyond_those_A": 3.81, "Voronoi_volume_A3": 14.7, "from_the_nearest_Rh_site_A": 0.01, "Bader_charge_e": 0.25, "moment_muB": 0.85}, "emptiest_Rh_site_before_it_was_emptied": {"height_A": 1.27, "neighbours_A": {"Rh": [2.53, 2.65, 2.65, 2.65, 2.65, 2.66, 2.69, 2.69, 2.74, 2.74, 2.74]}, "next_atom_beyond_those_A": 3.69, "Voronoi_volume_A3": 14.1}, "nearest_atom_to_that_site_now_A": 2.38, "Ni_to_that_A": 2.74, "over_the_lowest_form_eV": {"r²SCAN": 0.17}}, {"form": "H", "Ni": {"height_A": 0.01, "neighbours_A": {"Rh": [2.66, 2.66, 2.66, 2.66, 2.67, 2.68, 2.68, 2.72, 2.72, 2.72, 2.72]}, "next_atom_beyond_those_A": 3.81, "Voronoi_volume_A3": 14.8, "from_the_nearest_Rh_site_A": 0.02, "Bader_charge_e": 0.22, "moment_muB": 0.72}, "emptiest_Rh_site_before_it_was_emptied": {"height_A": 1.27, "neighbours_A": {"Rh": [2.53, 2.65, 2.65, 2.65, 2.65, 2.66, 2.69, 2.69, 2.74, 2.74, 2.74]}, "next_atom_beyond_those_A": 3.69, "Voronoi_volume_A3": 14.1}, "nearest_atom_to_that_site_now_A": 2.38, "Ni_to_that_A": 2.75, "over_the_lowest_form_eV": {"r²SCAN": 0.18}}, {"form": "I", "Ni": {"height_A": 1.27, "neighbours_A": {"Rh": [2.47, 2.61, 2.61, 2.62, 2.62, 2.64, 2.65, 2.65, 2.72, 2.72]}, "next_atom_beyond_those_A": 3.68, "Voronoi_volume_A3": 14.7, "from_the_nearest_Rh_site_A": 0.01, "Bader_charge_e": 0.23, "moment_muB": 0.7}, "emptiest_Rh_site_before_it_was_emptied": {"height_A": 0.0, "neighbours_A": {"Rh": [2.69, 2.69, 2.72, 2.72, 2.72, 2.72, 2.74, 2.74, 2.74, 2.74, 2.74, 2.74]}, "next_atom_beyond_those_A": 3.84, "Voronoi_volume_A3": 14.5}, "nearest_atom_to_that_site_now_A": 2.67, "Ni_to_that_A": 2.75, "over_the_lowest_form_eV": {"r²SCAN": 0.31}}, {"form": "J", "Ni": {"height_A": 0.02, "neighbours_A": {"Rh": [2.64, 2.66, 2.67, 2.67, 2.69, 2.7, 2.71, 2.71, 2.71, 2.72, 2.75]}, "next_atom_beyond_those_A": 3.77, "Voronoi_volume_A3": 14.9, "from_the_nearest_Rh_site_A": 0.02, "Bader_charge_e": 0.24, "moment_muB": 0.81}, "emptiest_Rh_site_before_it_was_emptied": {"height_A": 2.33, "neighbours_A": {"Rh": [2.65, 2.65, 2.66, 2.69, 2.69, 2.7, 2.7, 2.7, 2.71, 2.71, 2.72, 2.72]}, "next_atom_beyond_those_A": 3.78, "Voronoi_volume_A3": 13.8}, "nearest_atom_to_that_site_now_A": 2.56, "Ni_to_that_A": 2.7, "over_the_lowest_form_eV": {"r²SCAN": 0.46}}], "lowest_form_over_the_lowest_state_of_Ni_here_eV": {"r²SCAN": 1.54, "PBEsol": 1.74, "RPBE": 1.42}, "main_hops": [{"hop": 1, "between_forms": ["C", "C"], "atoms_that_move_A": [["Ni", 2.64]], "Ni_at_the_top": {"height_A": 0.99, "neighbours_A": {"Rh": [2.4, 2.46, 2.5, 2.53, 2.57, 2.72, 2.83]}, "next_atom_beyond_those_A": 3.05, "Voronoi_volume_A3": 16.3, "Bader_charge_e": 0.32, "moment_muB": 0.96}, "top_over_its_two_ends_eV": {"r²SCAN": [0.47, 0.47]}, "top_over_the_lowest_form_eV": {"r²SCAN": 0.5}}, {"hop": 2, "between_forms": ["F", "B"], "atoms_that_move_A": [["Rh", 2.6]], "Rh_at_the_top": {"height_A": 1.03, "neighbours_A": {"Rh": [2.46, 2.49, 2.53, 2.56, 2.66, 2.91, 2.96], "Ni": [2.7]}, "next_atom_beyond_those_A": 3.24, "Voronoi_volume_A3": 16.6, "Bader_charge_e": 0.03, "moment_muB": 0.3}, "top_over_its_two_ends_eV": {"r²SCAN": [0.84, 0.91]}, "top_over_the_lowest_form_eV": {"r²SCAN": 0.92}}, {"hop": 3, "between_forms": ["H", "I"], "atoms_that_move_A": [["Ni", 2.76]], "Ni_at_the_top": {"height_A": 0.68, "neighbours_A": {"Rh": [2.31, 2.42, 2.43]}, "next_atom_beyond_those_A": 2.81, "Voronoi_volume_A3": 17.8, "Bader_charge_e": 0.38, "moment_muB": 1.05}, "top_over_its_two_ends_eV": {"r²SCAN": [1.11, 0.98]}, "top_over_the_lowest_form_eV": {"r²SCAN": 1.29}}, {"hop": 4, "between_forms": ["H", "J"], "atoms_that_move_A": [["Rh", 2.51]], "Rh_at_the_top": {"height_A": 1.47, "neighbours_A": {"Ni": [2.37], "Rh": [2.44, 2.46, 2.64, 2.67, 2.68]}, "next_atom_beyond_those_A": 3.21, "Voronoi_volume_A3": 16.9, "Bader_charge_e": 0.03, "moment_muB": 0.23}, "top_over_its_two_ends_eV": {"r²SCAN": [1.33, 1.05]}, "top_over_the_lowest_form_eV": {"r²SCAN": 1.51}}, {"hop": 5, "between_forms": ["G", "J"], "atoms_that_move_A": [["Rh", 2.55]], "Rh_at_the_top": {"height_A": 1.64, "neighbours_A": {"Ni": [2.4], "Rh": [2.47, 2.5, 2.58, 2.77, 2.8, 2.94, 3.02]}, "next_atom_beyond_those_A": 3.05, "Voronoi_volume_A3": 16.8, "Bader_charge_e": 0.0, "moment_muB": 0.38}, "top_over_its_two_ends_eV": {"r²SCAN": [1.41, 1.12]}, "top_over_the_lowest_form_eV": {"r²SCAN": 1.57}}], "lowest_route_along_[1-10]": {"hops_in_a_repeat": 5, "repeat_A": {"[1-10]": 2.69, "[33-2]": 0.0}, "highest_hop": 2, "migration_barrier_eV": {"r²SCAN": 0.92, "PBEsol": 1.01, "RPBE": 0.87}}, "lowest_route_along_[33-2]": {"hops_in_a_repeat": 8, "repeat_A": {"[1-10]": 1.34, "[33-2]": 4.46}, "highest_hop": 5, "migration_barrier_eV": {"r²SCAN": 1.57, "PBEsol": 1.66, "RPBE": 1.44}}}, {"defect": "Ni as an interstitial, or on a site beside an interstitial Rh atom", "searched": {"PET-MAD": {"starts": 123, "forms": 18, "paths": 430}, "r²SCAN": {"forms": 5, "paths": 5, "further_tops_looked_at": 6}}, "forms": [{"form": "A", "Ni": {"height_A": 0.0, "neighbours_A": {"Rh": [2.26, 2.26, 2.3, 2.3, 2.3, 2.3, 2.54, 2.54]}, "next_atom_beyond_those_A": 3.04, "Voronoi_volume_A3": 10.6, "from_the_nearest_Rh_site_A": 1.94, "Bader_charge_e": 0.1, "moment_muB": 0.31}, "over_the_lowest_form_eV": {"r²SCAN": 0.0}}, {"form": "B", "Ni": {"height_A": 0.0, "neighbours_A": {"Rh": [2.18, 2.33, 2.34, 2.48, 2.55, 2.55, 2.68, 2.68]}, "next_atom_beyond_those_A": 3.1, "Voronoi_volume_A3": 12.7, "from_the_nearest_Rh_site_A": 0.64, "Bader_charge_e": 0.17, "moment_muB": -0.0}, "Rh_atom_farthest_off_a_site": {"height_A": 0.0, "neighbours_A": {"Ni": [2.18], "Rh": [2.32, 2.37, 2.37, 2.52, 2.52, 2.56, 2.56]}, "next_atom_beyond_those_A": 3.38, "Voronoi_volume_A3": 11.8, "from_the_nearest_Rh_site_A": 1.56}, "Ni_to_that_A": 2.18, "host_atoms_well_off_their_sites": 1, "over_the_lowest_form_eV": {"r²SCAN": 1.04}}, {"form": "C", "Ni": {"height_A": 1.35, "neighbours_A": {"Rh": [2.19, 2.29, 2.37, 2.37, 2.38]}, "next_atom_beyond_those_A": 2.74, "Voronoi_volume_A3": 12.5, "from_the_nearest_Rh_site_A": 0.87, "Bader_charge_e": 0.17, "moment_muB": -0.0}, "Rh_atom_farthest_off_a_site": {"height_A": 0.65, "neighbours_A": {"Ni": [2.19], "Rh": [2.31, 2.43, 2.44, 2.45, 2.6, 2.6, 2.72]}, "next_atom_beyond_those_A": 2.96, "Voronoi_volume_A3": 12.2, "from_the_nearest_Rh_site_A": 1.36}, "Ni_to_that_A": 2.19, "host_atoms_well_off_their_sites": 1, "over_the_lowest_form_eV": {"r²SCAN": 1.37}}], "lowest_form_over_the_lowest_state_of_Ni_here_eV": {"r²SCAN": 2.33, "PBEsol": 2.5, "RPBE": 2.21}, "main_hops": [{"hop": 1, "between_forms": ["B", "A"], "atoms_that_move_A": [["Ni", 2.21], ["Rh", 1.66]], "Ni_at_the_top": {"height_A": 0.0, "neighbours_A": {"Rh": [2.18, 2.2]}, "next_atom_beyond_those_A": 2.48, "Voronoi_volume_A3": 13.1, "Bader_charge_e": 0.2, "moment_muB": 0.0}, "top_over_its_two_ends_eV": {"r²SCAN": [0.66, 1.7]}, "top_over_the_lowest_form_eV": {"r²SCAN": 1.7}}, {"hop": 2, "between_forms": ["A", "one that isn't listed"], "atoms_that_move_A": [["Ni", 2.22], ["Rh", 1.76]], "Ni_at_the_top": {"height_A": 0.81, "neighbours_A": {"Rh": [2.2, 2.21, 2.41, 2.48, 2.5, 2.62, 2.69, 2.72]}, "next_atom_beyond_those_A": 2.88, "Voronoi_volume_A3": 12.6, "Bader_charge_e": 0.19, "moment_muB": 0.0}, "top_over_the_lowest_form_eV": {"r²SCAN": 1.71}}, {"hop": 3, "between_forms": ["B", "C"], "atoms_that_move_A": [["Ni", 1.68], ["Rh", 1.39], ["Rh", 1.29]], "Ni_at_the_top": {"height_A": 0.91, "neighbours_A": {"Rh": [2.17, 2.18, 2.3, 2.35, 2.6, 2.6, 2.61, 2.69]}, "next_atom_beyond_those_A": 2.99, "Voronoi_volume_A3": 11.9, "Bader_charge_e": 0.14, "moment_muB": -0.0}, "top_over_its_two_ends_eV": {"r²SCAN": [0.71, 0.38]}, "top_over_the_lowest_form_eV": {"r²SCAN": 1.74}}], "lowest_route_along_[1-10]": {"hops_in_a_repeat": 4, "repeat_A": {"[1-10]": 1.34, "[33-2]": 4.46}, "highest_hop": 3, "migration_barrier_eV": {"r²SCAN": 1.74, "PBEsol": 1.86, "RPBE": 1.58}}, "lowest_route_along_[33-2]": {"hops_in_a_repeat": 4, "repeat_A": {"[1-10]": 1.34, "[33-2]": 4.46}, "highest_hop": 3, "migration_barrier_eV": {"r²SCAN": 1.74, "PBEsol": 1.86, "RPBE": 1.58}}}], "result": {"in the perfect crystal": {"carried_in_r²SCAN_by": "Ni in place of Rh, with one Rh vacancy", "activation_energy_eV": {"r²SCAN": 3.43, "PBEsol": 3.77, "RPBE": 3.19}}, "along [1-10]": {"carried_in_r²SCAN_by": "Ni in place of Rh, with one Rh vacancy", "activation_energy_eV": {"r²SCAN": 2.46, "PBEsol": 2.76, "RPBE": 2.29}}, "along [33-2]": {"carried_in_r²SCAN_by": "Ni in place of Rh, with one Rh vacancy", "activation_energy_eV": {"r²SCAN": 3.11, "PBEsol": 3.4, "RPBE": 2.87}}, "segregation_energy_eV_negative_if_bound": {"r²SCAN": -0.08, "PBEsol": -0.1, "RPBE": -0.08}, "easiest_top_over_the_lowest_state_in_the_perfect_crystal_eV": {"r²SCAN": 2.38, "PBEsol": 2.66, "RPBE": 2.21}, "easiest_direction_less_the_perfect_crystal_eV": {"r²SCAN": -0.97, "PBEsol": -1.01, "RPBE": -0.9}, "agreement": "The methods agree on the sign. In r²SCAN, PBEsol and RPBE the activation energy is lower along the boundary. They span 0.11 eV, or 11% of the largest.", "with_the_segregation_energy_counted": {"about": "That difference plus the segregation energy is the change in the activation energy of the flux of Ni, while it's dilute and in equilibrium with the perfect crystal. A strongly bound one soon fills its sites, and then gains less.", "easiest_direction_less_the_perfect_crystal_eV": {"r²SCAN": -1.06, "PBEsol": -1.11, "RPBE": -0.98}, "agreement": "The methods agree on the sign. In r²SCAN, PBEsol and RPBE that flux has a lower activation energy along the boundary. They span 0.13 eV, or 12% of the largest."}, "log10_rates": {"about": "The common logarithm of (kT/h) exp(−E/kT), per second, with that activation energy as E. The prefactor is assumed, and entropies and correlation are left out, so it may be off by a few powers of ten.", "at_100_C": {"easiest direction": {"r²SCAN": -20.3, "PBEsol": -24.4, "RPBE": -18.0, "spread": 6.4}, "perfect crystal": {"r²SCAN": -33.4, "PBEsol": -38.0, "RPBE": -30.2, "spread": 7.8}}, "at_400_C": {"easiest direction": {"r²SCAN": -5.3, "PBEsol": -7.5, "RPBE": -4.0, "spread": 3.5}, "perfect crystal": {"r²SCAN": -12.5, "PBEsol": -15.1, "RPBE": -10.7, "spread": 4.4}}}}, "structures": {"of": "Ni in place of Rh, with one Rh vacancy, at the boundary, relaxed in r²SCAN", "cell_A": [[9.4061, 4.4566, 0.0], [0.0, 8.9132, 0.0], [0.0, 0.0, 27.7499]], "boundary_at_z_A": 13.87, "symbols": "Rh Rh Rh Rh Rh Rh Rh Rh Rh Rh Rh Rh Rh Rh Rh Rh Rh Rh Rh Rh Rh Rh Rh Rh Rh Rh Rh Rh Rh Rh Rh Rh Rh Rh Rh Rh Rh Rh Rh Rh Rh Rh Rh Rh Rh Rh Rh Rh Rh Rh Rh Rh Rh Rh Rh Rh Rh Rh Rh Rh Rh Rh Rh Rh Rh Rh Rh Rh Rh Rh Rh Rh Rh Rh Rh Rh Rh Rh Rh Rh Rh Rh Rh Rh Rh Rh Rh Rh Rh Rh Rh Rh Rh Rh Rh Rh Rh Rh Rh Rh Rh Rh Rh Rh Rh Rh Rh Rh Rh Rh Rh Rh Rh Rh Rh Rh Rh Rh Rh Rh Rh Rh Rh Rh Rh Rh Rh Rh Rh Rh Rh Rh Rh Rh Rh Rh Rh Rh Rh Rh Rh Rh Rh Rh Rh Rh Rh Rh Rh Rh Rh Rh Rh Rh Rh Rh Rh Rh Rh Rh Rh Rh Rh Rh Rh Rh Ni", "lowest_form_A": [[1.34, 3.24, 0.0], [2.69, 1.21, 1.27], [2.69, 1.21, 26.48], [2.69, 7.7, 0.0], [4.03, 5.67, 1.27], [4.03, 5.67, 26.48], [4.03, 12.15, 0.0], [5.38, 10.12, 1.27], [5.38, 10.12, 26.48], [5.38, 7.7, 0.0], [6.72, 5.67, 1.27], [6.72, 5.67, 26.48], [6.72, 12.15, 0.0], [8.06, 10.12, 1.27], [8.06, 10.12, 26.48], [8.06, 7.7, 0.0], [9.41, 5.67, 1.27], [9.41, 5.67, 26.48], [9.41, 12.15, 0.0], [10.75, 10.12, 1.27], [10.75, 10.12, 26.48], [2.69, 3.65, 2.33], [1.34, 1.63, 3.51], [1.34, 4.05, 4.66], [2.68, 2.02, 5.8], [1.34, 0.0, 6.95], [1.34, 2.43, 8.1], [2.68, 0.41, 9.25], [2.67, 2.83, 10.39], [1.35, 0.81, 11.58], [2.68, 1.25, 13.87], [1.33, 3.27, 15.08], [1.36, 0.8, 16.16], [2.68, 2.84, 17.35], [2.68, 0.42, 18.48], [1.34, 2.44, 19.65], [1.34, 0.0, 20.8], [2.68, 2.03, 21.95], [1.34, 4.05, 23.1], [1.34, 1.63, 24.24], [2.69, 3.65, 25.42], [4.03, 8.11, 2.33], [2.69, 6.08, 3.52], [2.69, 8.51, 4.66], [4.03, 6.48, 5.8], [2.68, 4.46, 6.95], [2.69, 6.89, 8.11], [4.02, 4.86, 9.25], [4.02, 7.29, 10.41], [2.67, 5.27, 11.6], [2.69, 7.72, 12.76], [4.02, 5.69, 13.88], [2.68, 5.3, 16.16], [4.0, 7.3, 17.34], [4.02, 4.87, 18.5], [2.69, 6.9, 19.65], [2.68, 4.46, 20.8], [4.03, 6.48, 21.95], [2.69, 8.51, 23.09], [2.69, 6.08, 24.24], [4.03, 8.11, 25.42], [5.37, 12.56, 2.33], [4.03, 10.54, 3.51], [4.03, 12.96, 4.66], [5.37, 10.94, 5.81], [4.03, 8.91, 6.95], [4.03, 11.34, 8.1], [5.37, 9.31, 9.25], [5.37, 11.74, 10.38], [4.01, 9.72, 11.57], [4.01, 12.16, 12.62], [5.36, 10.12, 13.89], [4.03, 12.17, 15.13], [4.0, 9.7, 16.17], [5.37, 11.74, 17.37], [5.37, 9.32, 18.5], [4.03, 11.35, 19.65], [4.03, 8.92, 20.8], [5.37, 10.94, 21.94], [4.03, 12.96, 23.1], [4.03, 10.54, 24.24], [5.37, 12.56, 25.42], [6.72, 8.11, 2.33], [5.37, 6.08, 3.52], [5.37, 8.51, 4.66], [6.72, 6.48, 5.81], [5.37, 4.46, 6.95], [5.37, 6.89, 8.12], [6.72, 4.86, 9.25], [6.72, 7.29, 10.39], [5.37, 5.26, 11.56], [5.37, 7.7, 12.63], [6.72, 5.67, 13.88], [5.33, 7.71, 15.14], [5.36, 5.29, 16.19], [6.71, 7.29, 17.37], [6.71, 4.85, 18.5], [5.37, 6.89, 19.65], [5.37, 4.46, 20.8], [6.71, 6.48, 21.93], [5.37, 8.51, 23.09], [5.37, 6.09, 24.24], [6.72, 8.11, 25.42], [8.06, 12.56, 2.33], [6.72, 10.54, 3.52], [6.72, 12.96, 4.66], [8.06, 10.94, 5.81], [6.72, 8.91, 6.96], [6.72, 11.34, 8.1], [8.06, 9.32, 9.25], [8.06, 11.74, 10.39], [6.72, 9.72, 11.56], [6.71, 12.16, 12.61], [8.06, 10.12, 13.87], [6.73, 12.17, 15.14], [6.71, 9.73, 16.19], [8.07, 11.75, 17.37], [8.07, 9.31, 18.5], [6.72, 11.34, 19.65], [6.72, 8.91, 20.8], [8.07, 10.94, 21.94], [6.72, 12.97, 23.09], [6.72, 10.54, 24.24], [8.06, 12.56, 25.42], [9.4, 8.11, 2.33], [8.06, 6.08, 3.51], [8.06, 8.51, 4.66], [9.4, 6.48, 5.8], [8.06, 4.46, 6.95], [8.06, 6.88, 8.1], [9.41, 4.86, 9.25], [9.42, 7.29, 10.38], [8.07, 5.27, 11.56], [8.08, 7.7, 12.61], [9.42, 5.68, 13.88], [8.05, 7.71, 15.14], [8.07, 5.27, 16.19], [9.41, 7.29, 17.36], [9.41, 4.86, 18.5], [8.06, 6.89, 19.64], [8.06, 4.46, 20.8], [9.4, 6.48, 21.95], [8.06, 8.51, 23.09], [8.06, 6.09, 24.23], [9.4, 8.1, 25.42], [10.75, 12.56, 2.33], [9.4, 10.54, 3.52], [9.4, 12.96, 4.66], [10.75, 10.94, 5.8], [9.41, 8.91, 6.95], [9.41, 11.34, 8.11], [10.75, 9.32, 9.26], [10.76, 11.75, 10.41], [9.42, 9.71, 11.57], [9.4, 12.16, 12.63], [10.75, 10.14, 13.88], [9.44, 12.16, 15.14], [9.43, 9.74, 16.18], [10.78, 11.76, 17.34], [10.75, 9.33, 18.5], [9.41, 11.35, 19.65], [9.41, 8.91, 20.8], [10.75, 10.94, 21.95], [9.4, 12.97, 23.09], [9.4, 10.54, 24.24], [10.75, 12.56, 25.42], [1.34, 3.23, 12.6]], "top_of_the_easiest_route_A": [[1.34, 3.24, 0.0], [2.69, 1.21, 1.27], [2.69, 1.21, 26.48], [2.69, 7.7, 0.0], [4.03, 5.67, 1.27], [4.03, 5.67, 26.48], [4.03, 12.15, 0.0], [5.38, 10.12, 1.27], [5.38, 10.12, 26.48], [5.38, 7.7, 0.0], [6.72, 5.67, 1.27], [6.72, 5.67, 26.48], [6.72, 12.15, 0.0], [8.06, 10.12, 1.27], [8.06, 10.12, 26.48], [8.06, 7.7, 0.0], [9.41, 5.67, 1.27], [9.41, 5.67, 26.48], [9.41, 12.15, 0.0], [10.75, 10.12, 1.27], [10.75, 10.12, 26.48], [2.69, 3.64, 2.33], [1.35, 1.62, 3.51], [1.35, 4.04, 4.66], [2.69, 2.01, 5.8], [1.35, -0.02, 6.95], [1.36, 2.41, 8.12], [2.7, 0.38, 9.24], [2.7, 2.8, 10.41], [1.35, 0.79, 11.57], [2.65, 1.13, 13.8], [1.34, 0.91, 16.15], [2.66, 2.89, 17.39], [2.67, 0.46, 18.51], [1.33, 2.46, 19.66], [1.33, 0.03, 20.8], [2.68, 2.04, 21.96], [1.33, 4.07, 23.1], [1.34, 1.64, 24.24], [2.68, 3.65, 25.42], [4.03, 8.1, 2.33], [2.69, 6.07, 3.51], [2.69, 8.49, 4.65], [4.04, 6.46, 5.8], [2.7, 4.43, 6.95], [2.7, 6.86, 8.09], [4.04, 4.83, 9.25], [4.04, 7.24, 10.38], [2.69, 5.2, 11.58], [2.71, 7.63, 12.62], [4.03, 5.63, 13.9], [2.66, 7.74, 15.14], [2.65, 5.37, 16.29], [4.01, 7.34, 17.37], [4.03, 4.9, 18.51], [2.67, 6.92, 19.66], [2.68, 4.48, 20.81], [4.02, 6.5, 21.95], [2.68, 8.52, 23.1], [2.68, 6.09, 24.24], [4.03, 8.11, 25.42], [5.38, 12.56, 2.33], [4.04, 10.53, 3.51], [4.04, 12.95, 4.66], [5.38, 10.92, 5.81], [4.04, 8.89, 6.95], [4.04, 11.32, 8.1], [5.39, 9.28, 9.24], [5.4, 11.71, 10.36], [4.04, 9.68, 11.55], [4.06, 12.1, 12.64], [5.38, 10.12, 13.87], [3.03, 12.29, 14.91], [3.99, 9.84, 16.14], [5.34, 11.78, 17.35], [5.35, 9.35, 18.5], [4.02, 11.38, 19.65], [4.02, 8.94, 20.81], [5.36, 10.96, 21.95], [4.02, 12.98, 23.1], [4.03, 10.55, 24.24], [5.37, 12.57, 25.42], [6.72, 8.1, 2.33], [5.38, 6.07, 3.51], [5.38, 8.49, 4.66], [6.73, 6.46, 5.81], [5.39, 4.43, 6.95], [5.39, 6.86, 8.1], [6.74, 4.83, 9.25], [6.74, 7.26, 10.39], [5.38, 5.23, 11.56], [5.4, 7.67, 12.61], [6.71, 5.66, 13.89], [5.35, 7.73, 15.13], [5.34, 5.26, 16.19], [6.7, 7.3, 17.36], [6.71, 4.88, 18.5], [5.36, 6.92, 19.66], [5.36, 4.48, 20.8], [6.71, 6.5, 21.94], [5.37, 8.52, 23.1], [5.37, 6.1, 24.24], [6.71, 8.11, 25.42], [8.06, 12.56, 2.33], [6.72, 10.53, 3.51], [6.72, 12.95, 4.66], [8.07, 10.92, 5.8], [6.73, 8.89, 6.95], [6.74, 11.31, 8.09], [8.08, 9.29, 9.25], [8.08, 11.71, 10.38], [6.74, 9.69, 11.56], [6.73, 12.13, 12.62], [8.07, 10.1, 13.88], [6.68, 12.17, 15.14], [6.69, 9.75, 16.19], [8.04, 11.77, 17.37], [8.03, 9.34, 18.5], [6.7, 11.38, 19.65], [6.7, 8.94, 20.8], [8.04, 10.96, 21.94], [6.71, 12.98, 23.1], [6.71, 10.55, 24.24], [8.06, 12.57, 25.42], [9.41, 8.1, 2.33], [8.07, 6.07, 3.51], [8.07, 8.49, 4.65], [9.42, 6.46, 5.8], [8.07, 4.43, 6.94], [8.08, 6.86, 8.1], [9.42, 4.84, 9.25], [9.44, 7.26, 10.41], [8.08, 5.24, 11.56], [8.1, 7.67, 12.63], [9.4, 5.7, 13.87], [8.08, 7.72, 15.15], [8.06, 5.3, 16.19], [9.41, 7.33, 17.35], [9.39, 4.91, 18.51], [8.05, 6.92, 19.65], [8.05, 4.48, 20.81], [9.4, 6.5, 21.95], [8.05, 8.53, 23.1], [8.06, 6.1, 24.24], [9.4, 8.11, 25.42], [10.75, 12.56, 2.33], [9.41, 10.53, 3.51], [9.41, 12.95, 4.65], [10.76, 10.92, 5.8], [9.42, 8.89, 6.95], [9.42, 11.32, 8.1], [10.76, 9.29, 9.26], [10.76, 11.71, 10.38], [9.44, 9.67, 11.59], [9.42, 12.12, 12.62], [10.77, 10.06, 13.91], [9.39, 12.18, 15.14], [9.4, 9.73, 16.2], [10.72, 11.82, 17.38], [10.72, 9.37, 18.51], [9.39, 11.38, 19.66], [9.39, 8.94, 20.8], [10.74, 10.96, 21.95], [9.4, 12.98, 23.1], [9.4, 10.55, 24.24], [10.74, 12.57, 25.42], [1.38, 3.2, 12.77]]}, "run_times": ["search for forms and paths on the learned potential PET-MAD, 19 runs (107 to 169 atoms): 2 to 838 s each on 8 vCPUs (AMD EPYC, Intel Xeon).", "search for forms and paths on the learned potential PET-MAD, 2 runs (167 to 169 atoms): 397 to 2,713 s each on 16 vCPUs (Intel Xeon).", "force constants on the learned potential PET-MAD, from which DFT's optimiser starts, 27 runs (167 to 169 atoms): 43 to 125 s each on 8 vCPUs (AMD EPYC, Intel Xeon).", "r²SCAN relaxations of forms, paths and saddles in the DFT code, 30 runs (167 to 169 atoms): 17 to 141 s each on one H100.", "r²SCAN single point, with a search for lower electronic states, in the DFT code, 32 runs (107 to 169 atoms): 32 to 93 s each on one H100.", "PBEsol stresses of the perfect crystal, for its lattice, in the DFT code (1 atoms): 6 s on 16 vCPUs (AMD EPYC).", "PBEsol single point, with a search for lower electronic states, in the DFT code, 14 runs (107 to 169 atoms): 19 to 39 s each on one H100.", "RPBE stresses of the perfect crystal, for its lattice, in the DFT code (1 atoms): 5 s on 16 vCPUs (AMD EPYC).", "RPBE single point, with a search for lower electronic states, in the DFT code, 13 runs (107 to 169 atoms): 21 to 50 s each on one H100.", "RPBE single point, with a search for lower electronic states, in the DFT code (168 atoms): 39 s on one H200.", "r²SCAN relaxations of forms, paths and saddles in the DFT code (108 atoms): 452 s on 16 vCPUs (Intel Xeon 6975P-C).", "r²SCAN relaxations of forms, paths and saddles in the DFT code, 5 runs (107 atoms): 897 to 2,401 s each on 8 vCPUs (AMD EPYC 9755).", "PBEsol single point, with a search for lower electronic states, in the DFT code (108 atoms): 139 s on 8 vCPUs (AMD EPYC).", "RPBE single point, with a search for lower electronic states, in the DFT code (108 atoms): 259 s on 8 vCPUs (AMD EPYC)."]}